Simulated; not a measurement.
{"formula": "NaMg4Os2H13", "space_group": "P6_3/mmc", "property": "orbital make-up of the electronic states", "method": {"name": "r²SCAN, with Löwdin's projections of the states", "program": "our DFT code", "known_error": "In our tests on 61 crystals, our DFT code and VASP agreed within 0.05 eV on a centre and 1 point on a share nine times in ten, but another choice of orbitals often changes a share by 10 to 60% of itself, and typically moves a centre by 0.1 eV, or by 0.3 for an early metal's d and 0.7 for a metal's p."}, "notes": ["Our DFT code projects the states on free atoms' orbitals, made orthogonal by Löwdin's method, and our own script averages over energy, so counts and shares are approximate.", "A shell's centre is the mean energy of the middle 80% of its filled states, over all its element's atoms, and its marks are the means around their 10% and 90% points. Its count includes its share of the bonds, so a formally empty shell has one too.", "Energies are from the valence-band top, and states are counted down to −12 eV. A shell may have gaps between its marks, so its centre is a mean and needn't be a level. Weight in a distant band can pull a mark far out, and the centre too.", "The shares of the highest filled and the lowest empty state are means over any states that are degenerate with them. Those within 0.3 eV can differ, since a flatter band nearby can outweigh that state.", "The rest of the states lies in shells that aren't named, such as most elements' outer s, or in no orbital, as between the atoms. Most metals' empty p shells aren't projected on, so their neighbours' counts and shares take in part of that weight.", "These states are calculated without spin–orbit coupling, which would split Os 5d.", "The remaining notes are on the crystal's structure and ground state.", "The gap in r²SCAN is typically 20 to 30% too narrow, by our tests.", "With spin–orbit coupling a gap in r²SCAN is usually too narrow, so it needn't be nearer the real one than the gap without."], "values": {"filled_shells": {"Os 5d": {"electrons_per_atom": 7.6, "centre_eV": -1.44, "lower_mark_eV": -4.7, "upper_mark_eV": -0.1}, "H 1s": {"electrons_per_atom": 1.4, "centre_eV": -3.37, "lower_mark_eV": -6.5, "upper_mark_eV": -1.1}}, "shares_within_0.3_eV_of_the_valence_band_top_percent": {"Os 5d": 90, "H 1s": 7, "the rest": 3}, "shares_within_0.3_eV_of_the_conduction_band_bottom_percent": {"Os 5d": 32, "H 1s": 30, "the rest": 39}, "shares_of_the_highest_filled_state_percent": {"Os 5d": 94, "H 1s": 4, "the rest": 2}, "shares_of_the_lowest_empty_state_percent": {"Os 5d": 37, "H 1s": 31, "the rest": 32}}, "structure": {"cell": {"a": 4.679, "c": 19.351}, "sites": [["Na", "2c", "1/3", "2/3", 0.25], ["Mg", "4e", 0, 0, 0.1445], ["Mg", "4f", "1/3", "2/3", 0.5494], ["Os", "4f", "1/3", "2/3", 0.0991], ["H", "2b", 0, 0, 0.25], ["H", "12k", 0.164, 0.328, 0.0489], ["H", "12k", 0.4984, 0.9968, 0.6512]], "relaxed_in": "r²SCAN", "starting_structure": "a guess, made by putting other elements into another crystal's structure, and relaxing or resizing it with learned potentials"}, "ground_state": {"method": "r²SCAN", "program": "our DFT code", "energy_above_hull_meV_per_atom": 0, "magnetic_order": "none"}, "run_times": {"this_property": ["Our DFT code, r²SCAN single point with density of states (40 atoms, 108 k-points, 588-point k-mesh for the density of states): 18 s on 16 vCPUs (Intel Xeon)."]}}